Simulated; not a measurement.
{"property": "energy of slip along a plane", "host": "NiAl", "host_structure": "B2", "slip": "slip by 1/2[1 -1 1] on (1 1 0)", "condition": "+3% of normal strain", "series": ["The slip by 1/2[1 -1 1] on (1 1 0) in B2 NiAl, by normal strain"], "definition": "It's the generalised stacking-fault energy: the excess over the perfect crystal, for each unit of area, as the crystal above a plane slips on that below. Its highest value is the unstable fault energy, and isn't a dislocation's Peierls barrier. On the straight path the atoms and the cell relax only along the normal. On the free path they also relax sideways, at right angles to the vector. No atom relaxes along the vector, and the plane keeps its smallest cell, so a lower route may exist. The strain lies along the normal, with the plane's lattice held. Every functional's energy is at r²SCAN's constant normal stress, and counts the work done against that, which is most of the strain's effect, so their agreement on it says little.", "method": "r²SCAN, with plane waves and PAW, in a leaning periodic cell of 22 atoms with no vacuum, and one slip plane in its 23 Å. The learned potential PET-MAD mapped 99 shifts, up to 0.9 Å to either side of the straight path, in the unstrained neutral crystal. Its lowest route gave the free path's starts. The plane waves faded out smoothly about a cutoff of 480 eV, with Gaussian smearing of 0.2 eV, and energies are taken to zero width. It was relaxed on 12×8×1 k-points, and its energy is on 20×14×2. The DFT code's search for lower electronic states ran on each final structure, and included magnetic ones. PBEsol, RPBE and LDA repeated the highest points and the end as single points on r²SCAN's structures, at 360, 360 and 360 eV. The structures were scaled by 0.999 for PBEsol, 1.018 for RPBE and 0.989 for LDA, which brings the pure host to that functional's own volume. There is no spin–orbit coupling, and no vibration or temperature. Neighbours are listed out to 3.03 Å, or to 1.22 times the nearest one's distance if that is more.", "known_errors": "The energy of slip hasn't been checked against measurements. Cells half as long again moved six curves' tops by 0.3% on average. A search on a wider grid, with about four times the points, found no lower unbroken path for any of 20 curves drawn at random. The effect of strain or of carriers hasn't been checked against measurements.", "geometry_r2SCAN": {"vector_in_the_printed_cells_ang": [-1.432, -2.025, 0.0], "its_length_ang": 2.48, "gap_between_the_atomic_planes_ang": 2.086}, "straight_path": {"highest_energy_mJ_per_m2": {"r2SCAN": 788, "PBEsol": 735, "RPBE": 621, "LDA": 776}, "agreement": "The methods agree on the sign. They span 167, or 23% of their mean size.", "its_share_of_the_vector": 0.6, "steepest_slope_r2SCAN_GPa": 8.85, "curve_r2SCAN": {"share_of_the_vector": [0.1, 0.2, 0.3, 0.4, 0.5, 0.6, 0.7, 0.8, 0.9, 1.0], "energy_mJ_per_m2": [89.2, 286, 499, 664, 757, 788, 771, 730, 692, 669], "restoring_stress_GPa": [6.34, 8.84, 7.94, 5.26, 2.34, 0.07, -1.42, -1.8, -1.22, 0.0], "expansion_along_the_normal_ang": [0.02, 0.06, 0.1, 0.14, 0.16, 0.17, 0.16, 0.15, 0.14, 0.13], "shortest_distance_across_the_plane_ang": ["Ni–Al 2.48", "Ni–Al 2.49", "Al–Ni 2.52", "Ni–Al 2.57", "Ni–Ni 2.58", "Ni–Ni 2.55", "Ni–Ni 2.53", "Ni–Ni 2.53", "Ni–Ni 2.55", "Ni–Ni 2.61"]}, "at_the_highest_point_r2SCAN": {"on_the_coarser_mesh_mJ_per_m2": 791, "nearest_inequivalent_atoms": [{"element": "Ni", "height_ang": -5.27, "neighbours_ang": "4 Al at 2.480, 4 Al at 2.532, 2 Ni at 2.864, 2 Ni at 2.901, 2 Ni at 2.915", "bader_charge_e": -1.84}, {"element": "Ni", "height_ang": -3.19, "neighbours_ang": "4 Al at 2.480, 2 Al at 2.487, 2 Al at 2.532, 2 Ni at 2.864, 2 Ni at 2.901, 2 Ni at 2.912", "bader_charge_e": -1.92}, {"element": "Al", "height_ang": -3.18, "neighbours_ang": "4 Ni at 2.480, 2 Ni at 2.525, 2 Ni at 2.533, 4 Al at 2.862, 2 Al at 2.918", "bader_charge_e": 1.86}, {"element": "Al", "height_ang": -1.16, "neighbours_ang": "4 Ni at 2.481, 2 Ni at 2.487, 1 Al at 2.652, 1 Ni at 2.677, 4 Al at 2.862", "bader_charge_e": 1.65}, {"element": "Ni", "height_ang": -1.1, "neighbours_ang": "4 Al at 2.481, 2 Al at 2.525, 1 Ni at 2.547, 1 Al at 2.677, 2 Ni at 2.864, 2 Ni at 2.912", "bader_charge_e": -1.6}, {"element": "Ni", "height_ang": 1.16, "neighbours_ang": "4 Al at 2.481, 2 Al at 2.525, 1 Ni at 2.547, 1 Al at 2.677, 2 Ni at 2.864, 2 Ni at 2.912", "bader_charge_e": -1.6}], "cell_ang": [[2.864, 0.0, 0.0], [0.0, 4.05, 0.0], [-0.859, 0.81, 23.116]], "atoms_ang": ["Ni 0.000 2.025 0.951", "Al 1.432 4.050 0.946", "Ni 0.000 4.050 3.027", "Al 1.432 2.025 3.036", "Ni 0.000 2.025 5.123", "Al 1.432 4.050 5.112", "Ni 0.000 4.050 7.201", "Al 1.432 2.025 7.213", "Ni 0.000 2.025 9.293", "Al 1.432 4.050 9.234", "Ni 2.005 2.835 11.550", "Al 0.573 0.810 11.608", "Ni 2.005 0.810 13.642", "Al 0.573 2.835 13.630", "Ni 2.005 2.835 15.720", "Al 0.573 0.810 15.731", "Ni 2.005 0.810 17.816", "Al 0.573 2.835 17.807", "Ni 2.005 2.835 19.892", "Al 0.573 0.810 19.896", "Ni 2.005 0.810 21.979", "Al 0.573 2.835 21.979"]}}, "free_path": {"highest_energy_mJ_per_m2": {"r2SCAN": 676, "PBEsol": 656, "RPBE": 563, "LDA": 706}, "agreement": "The methods agree on the sign. They span 143, or 22% of their mean size.", "its_share_of_the_vector": 1.0, "remark": "The free path is highest at its end, so no barrier holds the fault there. Before that it peaks near 0.5 of the vector, at about 668 mJ/m² in r²SCAN, and dips.", "curve_r2SCAN": {"share_of_the_vector": [0.1, 0.2, 0.3, 0.4, 0.5, 0.6, 0.7, 0.8, 0.9, 1.0], "energy_mJ_per_m2": [75.3, 265, 492, 647, 668, 582, 491, 505, 613, 676], "restoring_stress_GPa": [5.56, 9.2, 8.48, 3.76, -1.84, -4.57, -2.12, 3.05, 4.37, 0.13], "expansion_along_the_normal_ang": [0.01, 0.05, 0.1, 0.14, 0.15, 0.12, 0.09, 0.08, 0.11, 0.14], "move_to_the_side_ang": [0.09, 0.12, 0.06, -0.08, -0.25, -0.4, -0.48, -0.42, -0.25, -0.01], "shortest_distance_across_the_plane_ang": ["Al–Ni 2.51", "Al–Ni 2.53", "Al–Ni 2.54", "Al–Ni 2.53", "Al–Ni 2.51", "Al–Ni 2.49", "Al–Ni 2.52", "Al–Ni 2.62", "Ni–Ni 2.60", "Ni–Ni 2.61"]}, "at_the_highest_point_r2SCAN": {"on_the_coarser_mesh_mJ_per_m2": 657, "nearest_inequivalent_atoms": [{"element": "Ni", "height_ang": -3.18, "neighbours_ang": "4 Al at 2.481, 2 Al at 2.498, 2 Al at 2.518, 2 Ni at 2.864, 2 Ni at 2.885, 2 Ni at 2.935", "bader_charge_e": -1.9}, {"element": "Al", "height_ang": -3.14, "neighbours_ang": "4 Ni at 2.481, 2 Ni at 2.527, 2 Ni at 2.539, 2 Al at 2.849, 2 Al at 2.864, 2 Al at 2.927", "bader_charge_e": 1.86}, {"element": "Al", "height_ang": -1.13, "neighbours_ang": "4 Ni at 2.481, 2 Ni at 2.498, 2 Al at 2.759, 2 Al at 2.849, 2 Al at 2.864", "bader_charge_e": 1.53}, {"element": "Ni", "height_ang": -1.05, "neighbours_ang": "4 Al at 2.481, 2 Al at 2.527, 1 Ni at 2.609, 1 Ni at 2.614, 2 Ni at 2.864, 2 Ni at 2.935", "bader_charge_e": -1.51}, {"element": "Ni", "height_ang": 1.13, "neighbours_ang": "4 Al at 2.482, 2 Al at 2.535, 1 Ni at 2.609, 1 Ni at 2.614, 2 Ni at 2.864, 2 Ni at 2.949", "bader_charge_e": -1.5}, {"element": "Al", "height_ang": 1.23, "neighbours_ang": "4 Ni at 2.482, 2 Ni at 2.498, 2 Al at 2.759, 2 Al at 2.843, 2 Al at 2.864", "bader_charge_e": 1.52}], "cell_ang": [[2.864, 0.0, 0.0], [0.0, 4.05, 0.0], [-1.443, 0.008, 23.079]], "atoms_ang": ["Ni 0.006 2.021 0.970", "Al 1.438 -0.005 0.969", "Ni 0.005 -0.004 3.051", "Al 1.437 2.021 3.056", "Ni 0.005 2.022 5.147", "Al 1.437 -0.003 5.130", "Ni 0.004 -0.003 7.201", "Al 1.435 2.023 7.244", "Ni 0.004 2.023 9.326", "Al 1.435 -0.002 9.248", "Ni 1.431 2.026 11.509", "Al 0.000 0.000 11.607", "Ni 1.431 0.001 13.653", "Al -0.001 2.026 13.601", "Ni 1.430 2.026 15.702", "Al -0.002 0.001 15.720", "Ni 1.429 0.002 17.798", "Al -0.002 2.027 17.793", "Ni 1.428 2.028 19.878", "Al -0.004 0.002 19.881", "Ni 1.428 0.003 21.964", "Al -0.004 2.028 21.964"]}}, "energy_at_the_straight_path's_end_mJ_per_m2": {"r2SCAN": 669, "PBEsol": 650, "RPBE": 558, "LDA": 699}, "perfect_crystal_r2SCAN": {"space_group": "Pm-3m (221)", "unstrained_cell_to_which_the_indices_refer": {"a_ang": 2.864, "b_ang": 2.864, "c_ang": 2.864, "alpha": 90.0, "beta": 90.0, "gamma": 90.0}, "bulk_modulus_at_fixed_shape_and_sites_GPa": 176, "stress_xx_yy_zz_GPa_tension_positive": [3.9, 1.5, 8.8], "atoms": [{"element": "Ni", "neighbours_ang": "4 Al at 2.480, 4 Al at 2.530, 2 Ni at 2.864, 4 Ni at 2.907", "bader_charge_e": -1.84}, {"element": "Al", "neighbours_ang": "4 Ni at 2.480, 4 Ni at 2.530, 2 Al at 2.864, 4 Al at 2.907", "bader_charge_e": 1.84}]}, "run_times": ["r²SCAN relaxation of the perfect crystal, in the DFT code (2 atoms): 16 s on 8 vCPUs (AMD EPYC).", "a search of paths of slip on the learned potential PET-MAD (12 atoms): 21 s on 16 vCPUs (AMD EPYC).", "r²SCAN single points of the perfect crystal, in the DFT code (22 atoms): 856 s on 8 vCPUs (Intel Xeon).", "r²SCAN relaxations and single points along a slip, in the DFT code, 3 runs (22 atoms): 488 to 3,971 s each on 16 vCPUs (AMD EPYC 9755, Intel Xeon).", "PBEsol search for the perfect crystal's volume, in the DFT code (2 atoms): 5 s on 8 vCPUs (AMD EPYC).", "PBEsol single points on r²SCAN's structures, in the DFT code (22 atoms): 222 s on 16 vCPUs (AMD EPYC).", "RPBE search for the perfect crystal's volume, in the DFT code (2 atoms): 7 s on 8 vCPUs (AMD EPYC).", "RPBE single points on r²SCAN's structures, in the DFT code (22 atoms): 352 s on 16 vCPUs (AMD EPYC 9755).", "LDA search for the perfect crystal's volume, in the DFT code (2 atoms): 6 s on 8 vCPUs (AMD EPYC).", "LDA single points on r²SCAN's structures, in the DFT code (22 atoms): 249 s on 16 vCPUs (AMD EPYC)."]}